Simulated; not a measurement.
{"reaction": "WH2Cp2 + Al(CH3)3 → WH(CH3)Cp2 + AlH(CH3)2", "what": "Exchange of ligands in the gas: H on W changes places with CH3 on the Al of Al(CH3)3.", "abbreviations": {"Cp": "cyclopentadienyl, C5H5"}, "about": "One reaction of two uncharged molecules in the gas. The first is a precursor for atomic layer or chemical vapour deposition, a fragment of one or the product of its earlier exchanges, and the other a co-reactant, etchant, by-product or radical that it may meet. Such reactions run where doses overlap, and are only analogues of those on a surface. The reaction was listed by rule, so the same pair may react faster in another way, and its molecules may never have been made. Each is taken as a monomer, though some, such as BH3 and many of Al's, dimerise. Formulas show which atoms are joined, and no multiple bonds.", "method": {"program": "PySCF 2.15.1, in Gaussian basis sets with density fitting. Elements beyond Kr have scalar-relativistic core potentials, and lighter ones no relativity.", "search": "The learned potential OrbMol-v2 searched each molecule's shapes, conformers and spins. It sought the path from random guesses with the bonds half made, and by drawing the free molecules together, and followed each saddle down on both sides. Isomers of one complex are taken to interconvert freely.", "structures": "The lowest few forms of each molecule and the lowest path's saddles were relaxed in ωB97X-D3(BJ), in def2-TZVP with def2-SVP on C and H. So were that path's intermediates, and the reactants' complex and the deepest one where the potential binds them by over 34 kJ/mol, in one whole spin. That functional also gave the harmonic vibrations (by finite differences), the dipoles, the Mayer bond orders and the Hirshfeld charges, whose free atoms are spherical, spin-restricted Hartree–Fock ones.", "energies": "Single points on those structures in def2-TZVPD, with no counterpoise correction. ωB97M-V is the main method, and each molecule has the spin that is lowest in it. Open shells are unrestricted, and so is a singlet saddle, pair's complex or molecule with a partly filled d shell, where ωB97X-D3(BJ) finds that lower. Those states were tested for stability only in that functional, from which the others start. The d⁰ molecules of Cr, Ru and Os were tested too, unless a doubt says otherwise, but are taken as open shells only where all four functionals prefer that by 8 kJ/mol or more, since exact exchange favours it. Other singlet molecules are restricted and untested. r²SCAN has no exact exchange, and usually puts barriers too low. Spin–orbit coupling is left out, but for the levels of free O, OH and halogen atoms, which are from separate first-order PBE0 runs in our DFT code.", "thermal_terms": "Ideal gases at 1 bar, of rigid rotors with unscaled harmonic vibrations, each in one conformer. The entropy of modes under about 100 cm⁻¹ is damped by Grimme's formula. All the methods share these terms.", "rates": "Transition-state theory from the free reactants over each saddle, with Eckart's tunnelling. That is in series with their meeting, as hard spheres 5 Å across, and with the products' parting, by detailed balance with such a meeting (or for a single product, with its falling apart at kT/h). They're forward rates, in the limit of high pressure, with any complex in a steady state. An error of 10 kJ/mol changes one eightfold at 300 °C. The shared entropies' error can be tenfold too, and isn't in the spread."}, "known_errors": ["Against measurements on small molecules, ωB97M-V missed three of our five marks. Its reaction enthalpies are off by 7 kJ/mol on average (8%) in 27 cases with no transition metal, which passed, and by 20 (24%) in 14 with one, which missed. Its 16 rates of abstraction are off threefold on average, which passed. Its 12 other rates are off twentyfold, and their changes between like cases by 106%, which missed. The worst are its only two of transition metals: Ti(NMe2)4 with NH3 is ten million times too slow, for no known reason, and Fe(CO)4 with H2, which changes spin, 20,000 times too fast. Its 20 activation energies are off by 7 kJ/mol (42%), which missed. In that order CCSD(T), which lacks that Ti case, is off by 6%, 16%, elevenfold, eightfold and 21%. Four more cases have no calculated rate. Nearly all the rates are of silanes and germanes, and none is of Mo, W, Ru, Rh or Ir, nor of an exchange between centres, a silylation, an addition to an oxo or a transfer of O.", "In 47 random cases with a rate, most of them small, a separate search from other random starts gave one over ten times higher in 1 (2%), by 300,000 times, and over ten times lower in 2.", "DFT refines only the potential's lowest saddle for a stage, unless that fails. "], "molecules": {"WH2Cp2": {"spin": "singlet", "reacting_bonds": ["W–H 1.70 Å, order 0.90"], "charges_e": ["W +0.17"], "dipole_D": 1.55, "symmetry_number": 2}, "Al(CH3)3": {"spin": "singlet", "reacting_bonds": ["Al–C 1.96 Å, order 1.05"], "dipole_D": 0.01, "symmetry_number": 6}, "WH(CH3)Cp2": {"spin": "singlet", "reacting_bonds": ["W–C 2.24 Å, order 0.98"], "charges_e": ["W +0.25"], "dipole_D": 1.9, "symmetry_number": 1}, "AlH(CH3)2": {"spin": "singlet", "reacting_bonds": ["Al–H 1.59 Å, order 0.94"], "charges_e": ["Al +0.55"], "dipole_D": 0.75, "symmetry_number": 2}}, "reaction_enthalpy_at_298_K_kJ_mol": {"ωB97M-V": 77.5, "PW6B95-D3(BJ)": 75.7, "PBE0-D3(BJ)": 80.0, "r²SCAN-D4": 79.8, "range": "4.3 kJ/mol, 5% of their mean size", "signs": "agree"}, "of_which_zero_point_kJ_mol": 1.3, "reaction_entropy_at_298_K_J_mol_K": -0.5, "ωB97M-V_reaction_free_energy_at_1_bar_kJ_mol": {"100 °C": 77.4, "200 °C": 77.1, "300 °C": 76.7, "400 °C": 76.3}, "paths": [{"whole_spin": "singlet", "tries": 232, "path": "The lowest found. A lower one may exist.", "stages": [{"saddle_between": "the reactants' complex and the products' complex, by descents in DFT", "imaginary_mode_cm-1": "511i", "enthalpy_over_the_free_reactants_at_298_K_kJ_mol": {"ωB97M-V": 150.0, "PW6B95-D3(BJ)": 134.5, "PBE0-D3(BJ)": 143.8, "r²SCAN-D4": 141.5, "range": "15.5 kJ/mol, 11% of their mean size", "signs": "agree"}, "of_which_zero_point_kJ_mol": 5.4, "entropy_at_298_K_J_mol_K": -192.5, "parting": ["W–H 2.52 Å, order 0.26", "Al–C 2.06 Å, order 0.76"], "forming": ["W–C 2.92 Å, order 0.37", "Al–H 1.62 Å, order 0.65"], "other_bonds_between_the_two": ["W–Al 3.24 Å, order 0.23"], "charge_on_the_first_reactants_atoms_e": 0.39, "structure_Å": "W 0.00 0.00 0.00; C -0.22 -2.18 0.36; H -1.16 -2.66 0.64; C 0.79 -1.74 1.28; H 0.74 -1.74 2.37; C 1.89 -1.30 0.51; H 2.79 -0.82 0.91; C 1.59 -1.44 -0.87; H 2.25 -1.18 -1.69; C 0.26 -1.98 -0.98; H -0.23 -2.28 -1.90; C -1.96 0.34 -0.98; H -2.29 -0.14 -1.91; C -2.18 -0.13 0.36; H -2.70 -1.04 0.64; C -1.71 0.87 1.28; H -1.71 0.82 2.36; C -1.22 1.95 0.50; H -0.71 2.82 0.90; C -1.37 1.64 -0.88; H -1.08 2.29 -1.71; H 0.87 0.83 2.21; H 0.51 0.49 -1.51; Al 1.98 1.90 1.72; C 1.50 3.74 2.31; H 1.45 3.80 3.41; H 0.54 4.15 1.94; H 2.28 4.45 1.99; C 3.81 1.35 2.30; H 4.53 2.13 2.00; H 3.87 1.26 3.39; H 4.19 0.40 1.88; C 2.09 2.01 -0.34; H 2.87 2.77 -0.12; H 2.59 1.26 -0.96; H 1.35 2.54 -0.96"}], "lowest_complexes_found": [{"what": "the reactants' complex", "enthalpy_over_the_free_reactants_at_298_K_kJ_mol": {"ωB97M-V": -73.7, "PW6B95-D3(BJ)": -79.5, "PBE0-D3(BJ)": -75.0, "r²SCAN-D4": -69.4, "range": "10.1 kJ/mol, 14% of their mean size", "signs": "agree"}, "entropy_at_298_K_J_mol_K": -185.1, "parting": ["W–H 1.70 Å, order 0.74", "Al–C 1.98 Å, order 1.02"], "forming": ["W–C 4.02 Å, order 0.00", "Al–H 1.95 Å, order 0.15"], "other_bonds_between_the_two": ["W–Al 3.05 Å, order 0.29"], "charge_on_the_first_reactants_atoms_e": 0.37}]}], "rates": {"°C": [100, 200, 300, 400], "log10_rate_constant_cm3_per_molecule_and_s": {"ωB97M-V": [-37.4, -32.8, -29.7, -27.6], "PW6B95-D3(BJ)": [-35.2, -31.1, -28.3, -26.4], "PBE0-D3(BJ)": [-36.5, -32.1, -29.2, -27.1], "r²SCAN-D4": [-36.2, -31.8, -29.0, -26.9], "range": [2.2, 1.7, 1.4, 1.2]}, "ωB97M-V_log10_chance_per_collision": [-27.9, -23.3, -20.3, -18.2], "ωB97M-V_limited_at_300_°C_by": "a saddle", "ωB97M-V_tunnelling_factor_at_the_highest_saddle": [1.2, 1.1, 1.1, 1.1]}, "run_times": ["search over shapes, conformers and spins, with the learned potential OrbMol-v2, 3 runs (10 to 23 atoms): 15 to 240 s each on 4 vCPUs (AMD EPYC).", "ωB97X-D3(BJ) relaxations and vibrations, and single points in four functionals, in PySCF, 2 runs (23 to 26 atoms): 2,770 to 4,850 s each on 8 vCPUs (AMD EPYC, Intel Xeon).", "ωB97X-D3(BJ) relaxations and vibrations, and single points in four functionals, in PySCF, 2 runs (10 to 13 atoms): 106 to 320 s each on 4 vCPUs (AMD EPYC).", "search over shapes, conformers and spins, with the learned potential OrbMol-v2 (26 atoms): 211 s on 16 vCPUs (AMD EPYC).", "search for a reaction's path, with the learned potential OrbMol-v2, 2 runs (36 atoms): 3,574 to 4,012 s each on 16 vCPUs (AMD EPYC).", "ωB97X-D3(BJ) saddle search and vibrations, and single points in four functionals, in PySCF (36 atoms): 10,628 s on 16 vCPUs (AMD EPYC).", "ωB97X-D3(BJ) relaxation of a complex, its vibrations, and single points in four functionals, in PySCF (36 atoms): 8,193 s on 16 vCPUs (AMD EPYC)."]}